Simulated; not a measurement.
{"series": "The slip by 1/2[1 1 0] on (0 0 1) in diamond-cubic crystals", "what_changes": "the crystal", "about": "These values are gathered from the members' own records, and the series may have further members that aren't given here. A pair of members is compared in the methods that have both. The methods disagree on it if two put it in opposite orders, each by more than any stated margin, and it's otherwise too close to tell if one is within that margin. Signs are counted likewise. A percentage is null where the mean size is within the margin. Agreement between methods doesn't show that they're right.", "quantities": [{"quantity": "the highest energy on the straight path, in mJ/m²", "methods_and_checks": ["r²SCAN relaxed a member in the DFT code, with plane waves and PAW, and any other functional is a single point on that structure, scaled to its own volume but for HSE06 and TASK. The energy of slip hasn't been checked against measurements."], "members": [{"member": "C", "note": "In HSE06 the DFT code warned of excitonic_instability. That is a numerical caution on a cell with little or no gap, and not a finding.", "r2SCAN": 15858.0, "HSE06": 17193.0, "PBEsol": 15251.0, "LDA": 15818.0}, {"member": "Si", "r2SCAN": 3029.0, "HSE06": 3138.0, "PBEsol": 2453.0, "LDA": 2508.0}, {"member": "Ge", "note": "In HSE06 the DFT code warned of gap_may_close. That is a numerical caution on a cell with little or no gap, and not a finding.", "r2SCAN": 2133.0, "HSE06": 2178.0, "PBEsol": 1683.0, "LDA": 1758.0}], "agreement": {"margin": 5.0, "all methods": {"on_each_member's_sign": {"agree": 3, "disagree": 0}, "on_each_pair's_order": {"agree": 3, "disagree": 0}}, "HSE06 against r2SCAN": {"on_each_member's_sign": {"agree": 3, "disagree": 0}, "on_each_pair's_order": {"agree": 3, "disagree": 0}, "mean_difference": 496.0, "mean_absolute_difference_as_percent_of_the_mean_size": 7.1, "mean_absolute_difference_in_changes_between_members_as_percent_of_their_mean_size": 9.4}, "PBEsol against r2SCAN": {"on_each_member's_sign": {"agree": 3, "disagree": 0}, "on_each_pair's_order": {"agree": 3, "disagree": 0}, "mean_difference": -544.0, "mean_absolute_difference_as_percent_of_the_mean_size": 7.8, "mean_absolute_difference_in_changes_between_members_as_percent_of_their_mean_size": 1.1}, "LDA against r2SCAN": {"on_each_member's_sign": {"agree": 3, "disagree": 0}, "on_each_pair's_order": {"agree": 3, "disagree": 0}, "mean_difference": -312.0, "mean_absolute_difference_as_percent_of_the_mean_size": 4.5, "mean_absolute_difference_in_changes_between_members_as_percent_of_their_mean_size": 3.5}}}]}